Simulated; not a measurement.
{"formula": "Ti4CuSi4", "space_group": "C2/m", "property": "Bader charges", "method": {"name": "r²SCAN, with Bader's analysis of the density", "program": "our DFT code", "known_error": "In our tests on over 100 crystals, our DFT code's and VASP's mean charges of an element differed by 0.01 e in the median, and by about 0.3 e at most, in perchlorates, where our DFT code's match a calculation with all the electrons."}, "notes": ["Sites are numbered by element in the order of the structure's list, and are given only where an element's atoms differ by 0.05 e or more.", "A Bader charge is not an oxidation state: in a salt it's usually smaller, and in an alloy it also counts how the atoms share the space.", "Our own script averages the atoms' charges, and gives any maximum of the density on a bond between two like atoms of a non-metal or metalloid to those atoms.", "Electrons between the atoms, as in an electride, count as an atom's unless the density has a maximum there."], "values": {"mean_charges_e": {"Ti": 1.29, "Cu": -0.63, "Si": -1.13}, "charges_of_unlike_sites_e": {"Si1": -1.26, "Si2": -1.0}, "mean_basin_volumes_Å3": {"Ti": 10.7, "Cu": 14.1, "Si": 18.3}}, "structure": {"cell": {"a": 9.222, "b": 3.618, "c": 8.318, "beta": 110.16}, "sites": [["Ti", "4i", 0.1019, 0, 0.3789], ["Ti", "4i", 0.2448, 0, 0.8409], ["Cu", "2a", 0, 0, 0], ["Si", "4i", 0.3786, 0, 0.388], ["Si", "4i", 0.4606, 0, 0.15]], "relaxed_in": "r²SCAN", "starting_structure": "a guess, made by putting other elements into another crystal's structure, and relaxing or resizing it with learned potentials"}, "ground_state": {"method": "r²SCAN", "program": "our DFT code", "energy_above_hull_meV_per_atom": 12, "magnetic_order": "none"}, "run_times": {"this_property": ["Our DFT code, r²SCAN single point with Bader charges (9 atoms, 675 k-points): 17 s on 16 vCPUs (AMD EPYC)."]}}